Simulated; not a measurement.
{"property": "how strain changes a point defect's energies", "host": "polar orthorhombic HfO2", "formula": "HfO2", "defect": "F on a site of O paired with Ti on a site of Hf", "symbol": "F_O–Ti_Hf", "method": "Plane-wave PAW DFT, in a supercell of 144 sites with one k-point away from Γ, Gaussian smearing of 0.01 eV and no symmetry, at 0 K and without vibrations, dispersion or spin–orbit coupling. Each charge starts from its own lowest site, structure and spin, which a search of many sites, rebonded shapes and random moves had found in r²SCAN and HSE06, without strain and with an older build. HSE06 relaxed the atoms to 0.005 eV/Å without strain, and to 0.01 at each strain of the series. DD-r²SCAN and r²SCAN each moved the atoms again, without strain. Each method has its own lattice and elastic constants, and its cutoff's middle is 510 eV in HSE06, 570 eV in DD-r²SCAN and 570 eV in r²SCAN. DD-r²SCAN is a dielectric-dependent global hybrid on r²SCAN, whose 21.2% of exact exchange is the inverse of r²SCAN's optical permittivity. Each relaxed cell was searched for lower electronic states, with an open shell's net spin held. A strained one starts from the unstrained structure and magnetic order, so another form may come lower under strain. Dipoles come from the stress less the perfect supercell's, averaged over the defect's own symmetry. Charged formation energies have Kumagai and Oba's correction, with r²SCAN's static permittivity and its slope in the strain. Their dipoles take the band edge's own slope, in place of the program's estimated offset.", "known_error": "Against measurements, and as a share of their mean size, HSE06 missed the volumes of 12 dopants in Si, Ge, GaAs and diamond by 20% on average, the pressure shifts of 16 levels in Si, Ge, GaAs and InP by 19%, and the traceless dipoles of 6 defects in Si and diamond by 26%, with every clear sign right. Most of those levels' shifts are largely the band's own. No other host was checked, and so no oxide or nitride.", "definitions": "Strain and stress are positive in tension. The conventional cell's a lies along x and its b in the plane of x and y, and tensors are listed as xx, yy, zz, yz, xz and xy. The elastic dipole is minus the formation energy's slope in the strain, with the atoms' chemical potentials fixed. The relaxation volume is that energy's slope in the pressure, where 1 Å³ is 6.24 meV/GPa. It's the crystal's change of volume at a fixed number of sites. An atom's listed neighbours are only its nearest, and may leave out bonds that are over about a tenth longer. A charged defect's values depend on where its electrons go, and have the Fermi level tied to the valence band's top unless they name the conduction band. Where a strain splits either edge, dipoles and slopes take its mean, while the series takes the highest valence state and the lowest conduction one. Under biaxial strain the crystal is a film on the named plane with a free face, and under uniaxial stress a bar along the named direction with free sides, both by linear elasticity. The values hold only for the printed form and its copies under the host's symmetry. Any form on an unlike site or along an unlike bond wasn't strained, though it can lie close in energy and have slopes of the other sign.", "notes": ["By the search it can also take the charge +2, at which it wasn't strained.", "All the methods share a supercell and k-point that needn't have the host's symmetry. Where an unpaired electron has nearly equal orbitals to choose from, that can pick one or turn the dipole."], "host_crystal": {"space_group": "Pca2_1", "a_b_c_Å": {"HSE06": [5.245, 5.034, 5.061], "DD-r²SCAN": [5.226, 5.017, 5.043], "r²SCAN": [5.246, 5.03, 5.059]}, "volume_per_atom_Å3": {"HSE06": 11.14, "DD-r²SCAN": 11.02, "r²SCAN": 11.12}, "bulk_modulus_GPa": {"HSE06": 222, "DD-r²SCAN": 235, "r²SCAN": 223}, "elastic_constants_in_HSE06_GPa": {"C11": 384, "C12": 146, "C13": 108, "C22": 425, "C23": 134, "C33": 416, "C44": 100, "C55": 93, "C66": 137}, "band_gap_eV": {"HSE06": 6.09, "DD-r²SCAN": 6.9, "r²SCAN": 4.94}, "gap_under_pressure_meV_per_GPa": {"HSE06": 8.8, "DD-r²SCAN": 11.3, "r²SCAN": 11.1}, "dipole_to_add_per_unit_charge_for_the_conduction_band_in_HSE06_eV": [-0.1, 2.9, 3.4, 0.0, 0.0, 0.0]}, "states": [{"charge": 1, "net_spin_μB": 0, "structure_in_HSE06": {"point_group_within_0.1_Å": "1", "in_words": "One Ti has 4 O at 1.85 to 2.02 Å, 2 O at 2.20 to 2.25 Å and 1 F at 2.36 Å, and lies 0.15 Å from a site of Hf, which in the perfect crystal has 7 neighbours at a mean 2.15 Å. One F has 2 Hf at 2.10 to 2.23 Å, 1 Ti at 2.36 Å and 1 O at 2.44 Å, and lies on a site of O, which in the perfect crystal has 3 neighbours at a mean 2.10 Å.", "nearest_atoms_Å": ["F 0.97 -0.55 -0.40", "Ti -0.96 0.55 0.41", "O -1.63 -1.00 -0.34", "O -2.19 1.44 1.54", "O -0.32 -0.48 2.00", "O 0.10 1.68 -0.89", "Hf 1.84 -2.30 0.38", "O 0.36 1.86 1.58", "Hf 1.45 0.55 -2.27", "O -2.47 1.52 -0.93"]}, "Bader_charges_and_volumes_in_HSE06": "Ti +2.43 e and 7.1 Å³; F -0.82 e and 11.1 Å³; the perfect host's Hf +2.78 e and 9.7 Å³; the perfect host's O -1.39 e and 11.9 Å³", "elastic_dipole_eV": {"HSE06": [-1.6, -8.3, -5.9, -2.2, -0.8, -2.9], "DD-r²SCAN": [-2.8, -9.0, -6.5, -2.3, -0.9, -2.9], "r²SCAN": [-2.2, -8.0, -5.8, -2.1, -0.9, -2.7]}, "relaxation_volume_Å3": {"HSE06": -3.6, "DD-r²SCAN": -4.0, "r²SCAN": -3.7}, "relaxation_volume_with_the_Fermi_level_at_the_conduction_band_Å3": {"HSE06": -2.2, "DD-r²SCAN": -2.2, "r²SCAN": -1.9}, "slopes_of_the_formation_energy": {"meV_per_%_of_biaxial_strain": {"(0 0 1)": {"HSE06": 64, "DD-r²SCAN": 79, "r²SCAN": 67}}, "meV_per_%_of_strain_under_uniaxial_stress": {"[1 0 0]": {"HSE06": -18, "DD-r²SCAN": -11, "r²SCAN": -13}}}}, {"charge": 0, "net_spin_μB": 1, "structure_in_HSE06": {"point_group_within_0.04_Å": "1", "in_words": "One F has 1 Ti at 2.14 Å, 2 Hf at 2.26 to 2.27 Å and 1 O at 2.50 Å, and lies on a site of O, which in the perfect crystal has 3 neighbours at a mean 2.10 Å. One Ti has 5 O at 2.03 to 2.12 Å, 1 F at 2.14 Å and 1 O at 2.39 Å, and lies 0.19 Å from a site of Hf, which in the perfect crystal has 7 neighbours at a mean 2.15 Å. The largest moments, in μB, are 0.88 on Ti.", "nearest_atoms_Å": ["F -0.48 0.86 -0.41", "Ti 0.49 -0.85 0.42", "O 0.91 0.21 2.10", "O -1.01 -1.75 1.58", "O 1.61 -2.16 1.61", "O 1.43 -2.14 -0.93", "O 2.08 0.25 -0.43", "Hf -2.33 1.95 0.35", "Hf 0.06 1.97 -2.30", "O -1.22 -1.77 -0.99", "O -1.22 3.19 -0.96"]}, "Bader_charges_and_volumes_in_HSE06": "F -0.83 e and 11.4 Å³; Ti +2.12 e and 8.3 Å³", "elastic_dipole_eV": {"HSE06": [-1.8, -1.9, -0.6, -1.5, -0.1, -1.4], "DD-r²SCAN": [-2.5, -2.4, -0.8, -1.6, -0.4, -1.6], "r²SCAN": [-2.3, -2.1, -0.9, -1.6, -0.4, -1.4]}, "relaxation_volume_Å3": {"HSE06": -1.0, "DD-r²SCAN": -1.3, "r²SCAN": -1.3}, "slopes_of_the_formation_energy": {"meV_per_%_of_biaxial_strain": {"(0 0 1)": {"HSE06": 34, "DD-r²SCAN": 43, "r²SCAN": 39}}, "meV_per_%_of_strain_under_uniaxial_stress": {"[1 0 0]": {"HSE06": 11, "DD-r²SCAN": 16, "r²SCAN": 15}}}}, {"charge": -1, "net_spin_μB": 2, "structure_in_HSE06": {"point_group_within_0.04_Å": "1", "in_words": "One Ti has 5 O at 2.16 to 2.23 Å, 1 F at 2.19 Å and 1 O at 2.38 Å, and lies 0.15 Å from a site of Hf, which in the perfect crystal has 7 neighbours at a mean 2.15 Å. One F has 1 Ti at 2.19 Å, 2 Hf at 2.20 to 2.23 Å and 1 O at 2.46 Å, and lies on a site of O, which in the perfect crystal has 3 neighbours at a mean 2.10 Å. The largest moments, in μB, are 1.63 on Ti.", "nearest_atoms_Å": ["Ti 0.47 -0.90 0.41", "F -0.48 0.89 -0.42", "O -1.06 -1.81 1.62", "O 0.96 0.20 2.23", "O 1.65 -2.26 1.66", "O 2.15 0.24 -0.46", "Hf 0.08 1.93 -2.28", "O 1.55 -2.27 -0.98", "Hf -2.30 1.92 0.36", "O -1.22 -1.84 -0.99", "O -1.20 3.18 -0.95"]}, "Bader_charges_and_volumes_in_HSE06": "Ti +1.65 e and 10.1 Å³; F -0.83 e and 11.4 Å³", "elastic_dipole_eV": {"HSE06": [0.8, 5.1, 6.1, -1.9, 0.2, -1.3], "DD-r²SCAN": [1.3, 5.5, 6.6, -2.0, 0.2, -1.3], "r²SCAN": [0.2, 4.2, 5.4, -2.0, 0.1, -1.3]}, "relaxation_volume_Å3": {"HSE06": 2.8, "DD-r²SCAN": 3.0, "r²SCAN": 2.3}, "relaxation_volume_with_the_Fermi_level_at_the_conduction_band_Å3": {"HSE06": 1.4, "DD-r²SCAN": 1.2, "r²SCAN": 0.5}, "slopes_of_the_formation_energy": {"meV_per_%_of_biaxial_strain": {"(0 0 1)": {"HSE06": -23, "DD-r²SCAN": -28, "r²SCAN": -12}}, "meV_per_%_of_strain_under_uniaxial_stress": {"[1 0 0]": {"HSE06": 17, "DD-r²SCAN": 15, "r²SCAN": 20}}}}], "levels": [{"transition": "(+1/0)", "notes": ["These charges' lowest forms are different centres, on unlike sites, along unlike axes or with their parts exchanged. So this level and its shifts hold only if the defect can move from one to the other."], "above_the_valence_band_eV": {"HSE06": 3.35, "DD-r²SCAN": 3.67, "r²SCAN": 2.93}, "growth_of_its_distance_from_the_valence_band_meV_per_GPa": {"HSE06": 16, "DD-r²SCAN": 17, "r²SCAN": 15}, "growth_of_its_distance_from_the_conduction_band_meV_per_GPa": {"HSE06": -7, "DD-r²SCAN": -6, "r²SCAN": -4}}, {"transition": "(0/-1)", "above_the_valence_band_eV": {"HSE06": 4.89, "DD-r²SCAN": 5.23, "r²SCAN": 4.07}, "growth_of_its_distance_from_the_valence_band_meV_per_GPa": {"HSE06": 24, "DD-r²SCAN": 27, "r²SCAN": 22}, "growth_of_its_distance_from_the_conduction_band_meV_per_GPa": {"HSE06": -15, "DD-r²SCAN": -15, "r²SCAN": -11}}], "agreement_of_the_methods": "Each of the defect's volumes and slopes has 3 methods. Of the 15 that aren't close to zero, they agree on every sign, and their range is a median 23% of the largest size. They agree on the order of the charges' volumes.", "series_in_HSE06": {"hydrostatic_pressure": {"volume_change_%": [-1.5, 0.0, 1.5], "pressure_GPa": [3.48, 0.0, -3.15], "band_gap_eV": [6.121, 6.085, 6.062], "charge_+1": {"change_in_formation_energy_meV": [-84, 0, 61], "the_same_at_the_conduction_band_meV": [-48, 0, 38], "mean_distance_from_Ti_to_its_4_nearest_O_Å": [1.946, 1.942, 1.936], "mean_distance_from_F_to_its_2_nearest_Hf_Å": [2.164, 2.165, 2.165]}, "charge_0": {"change_in_formation_energy_meV": [-27, 0, 14], "mean_distance_from_F_to_its_1_nearest_Ti_Å": [2.128, 2.142, 2.156], "mean_distance_from_Ti_to_its_5_nearest_O_Å": [2.08, 2.083, 2.084]}, "charge_-1": {"change_in_formation_energy_meV": [58, 0, -56], "mean_distance_from_Ti_to_its_6_nearest_O_Å": [2.207, 2.224, 2.242], "mean_distance_from_F_to_its_1_nearest_Ti_Å": [2.177, 2.191, 2.204]}, "(+1/0)_between_different_centres_above_the_valence_band_eV": [3.402, 3.345, 3.298], "(0/-1)_above_the_valence_band_eV": [4.971, 4.885, 4.816]}, "biaxial_strain_on_(0 0 1)": {"strain_%": [-2.0, -1.0, 0.0, 1.0, 2.0], "stress_GPa": [-10.51, -5.04, 0.0, 4.52, 8.34], "volume_change_per_unit_strain": 1.42, "band_gap_eV": [6.093, 6.098, 6.085, 6.081, 6.102], "rise_of_the_valence_top_beyond_its_mean_slope_meV": [17, -2, 0, -3, -18], "charge_+1": {"change_in_formation_energy_meV": [-160, -79, 0, 43, 32], "the_same_at_the_conduction_band_meV": [-152, -66, 0, 39, 49], "mean_distance_from_Ti_to_its_4_nearest_O_Å": [1.955, 1.95, 1.942, 1.931, 1.916], "mean_distance_from_F_to_its_2_nearest_Hf_Å": [2.181, 2.172, 2.165, 2.158, 2.154]}, "charge_0": {"change_in_formation_energy_meV": [-108, -45, 0, 20, 8], "mean_distance_from_F_to_its_1_nearest_Ti_Å": [2.101, 2.121, 2.142, 2.164, 2.185], "mean_distance_from_Ti_to_its_5_nearest_O_Å": [2.079, 2.082, 2.083, 2.08, 2.077]}, "charge_-1": {"change_in_formation_energy_meV": [-4, 18, 0, -27, -54], "mean_distance_from_Ti_to_its_6_nearest_O_Å": [2.195, 2.209, 2.224, 2.239, 2.255], "mean_distance_from_F_to_its_1_nearest_Ti_Å": [2.154, 2.173, 2.191, 2.21, 2.228]}, "(+1/0)_between_different_centres_above_the_valence_band_eV": [3.396, 3.379, 3.345, 3.322, 3.321], "(0/-1)_above_the_valence_band_eV": [4.989, 4.948, 4.885, 4.838, 4.824]}, "uniaxial_stress_along_[1 0 0]": {"strain_%": [-1.0, 0.0, 1.0], "stress_GPa": [-3.36, 0.0, 3.11], "volume_change_per_unit_strain": 0.54, "band_gap_eV": [6.071, 6.085, 6.102], "charge_+1": {"change_in_formation_energy_meV": [13, 0, -25], "the_same_at_the_conduction_band_meV": [-1, 0, -9], "mean_distance_from_Ti_to_its_4_nearest_O_Å": [1.949, 1.942, 1.934], "mean_distance_from_F_to_its_2_nearest_Hf_Å": [2.17, 2.165, 2.159]}, "charge_0": {"change_in_formation_energy_meV": [-15, 0, 7], "mean_distance_from_F_to_its_1_nearest_Ti_Å": [2.144, 2.142, 2.14], "mean_distance_from_Ti_to_its_5_nearest_O_Å": [2.084, 2.083, 2.08]}, "charge_-1": {"change_in_formation_energy_meV": [-19, 0, 16], "mean_distance_from_Ti_to_its_6_nearest_O_Å": [2.216, 2.224, 2.232], "mean_distance_from_F_to_its_1_nearest_Ti_Å": [2.193, 2.191, 2.189]}, "(+1/0)_between_different_centres_above_the_valence_band_eV": [3.317, 3.345, 3.377], "(0/-1)_above_the_valence_band_eV": [4.882, 4.885, 4.894]}}, "run_times": ["HSE06 relaxation and search for lower states of the perfect supercell, in the DFT code (144 atoms): 43 s on one H200.", "HSE06 relaxation and search for lower states, in the DFT code, 3 runs (144 atoms): 41 to 79 s each on one H100.", "HSE06 relaxations and searches for lower states under strain of the perfect supercell, in the DFT code, 3 runs (144 atoms): 71 to 142 s each on one H200.", "HSE06 relaxations and searches for lower states under strain, in the DFT code, 3 runs (144 atoms): 274 to 457 s each on one H100.", "DD-r²SCAN relaxation and search for lower states of the perfect supercell, in the DFT code (144 atoms): 57 s on one H100.", "DD-r²SCAN relaxation and search for lower states, in the DFT code, 3 runs (144 atoms): 56 to 114 s each on one H100.", "r²SCAN relaxation and search for lower states of the perfect supercell, in the DFT code (144 atoms): 171 s on 16 vCPUs (AMD EPYC).", "r²SCAN relaxation and search for lower states, in the DFT code, 3 runs (144 atoms): 150 to 401 s each on 16 vCPUs (AMD EPYC)."]}